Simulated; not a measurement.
{"material": "P4/mbm Ta₃B₂(100) on I4/mmm La₂O₂Te(101)", "family": "metals on semiconductors and insulators", "design": {"substrate": "La2O2Te", "film": "Ta3B2", "fit": 1}, "method": "One abrupt interface between two stoichiometric slabs in vacuum, at 0 K, with the film strained to the substrate. Indices are on the axes of each space group's standard setting. Each crystal was relaxed beforehand in r²SCAN+rVV10 in VASP. The learned potential PET-MAD ranked its faces and endings, and with D3 chose the arrangement, and but for magnetic metals and some other magnets set the film's thinning and inner displacements and each slab's far face, which DFT holds as they are. r²SCAN+rVV10 in our DFT code (PAW, 480 eV, dipole correction) relaxed up to 6 Å on each side of the interface, and the same atoms of each slab alone, for up to three pairs of endings. The values are those of the pair with the highest work of separation less the cost of its two cuts, which is the potential's less what the bare slabs gain in DFT. Band edges are those of the unstrained bulk crystals in HSE06, plus any spin–orbit shift from r²SCAN in VASP, lined up by the atoms' potentials in each slab's middle, and followed to the interface along any field there.", "check_against_measurements": {"summary": "The barriers were compared with published measurements on 249 pairs, whatever face was measured and with a pair's two barriers related by its measured gap, and were 0.45 eV off for electrons and 0.53 for holes (root mean square), with the largest misses on wide gaps. Their differences between two substrates under one metal beat predicting none, though for electrons only narrowly without the gaps of over 5 eV, but those between two metals on one substrate didn't: they were 0.44 eV off against 0.38, though 70% of those measured at 0.2 eV or more had the right sign. The works were compared with those of 62 pairs, mostly from liquid drops on ceramics or glass and then raised by 28% (the median by which the solid metals' calculated surface energies exceed their liquids' measured surface tensions), and were 0.76 J/m² too high on average, most of all on nitrides, SiC and diamond, and their differences were worse than predicting none (1.04 against 0.54 J/m²). The dipole is unchecked. Where two metals' barriers were calculated to differ by 0.65 eV or more, the measured difference was typically a third of that, so a ranking of metals is the calculation's, and may not hold in real contacts. The 25 electron barriers that were calculated at 0.6 eV or less, with 1.5 eV or more for holes, were 0.5 eV too low on average. About a fifth of the library was added after this comparison: most of its magnets, ordered alloys and semimetals, every crystal of over 24 atoms, and those with Pr, Nd or a noble gas. Eleven electron barriers with those metals, seven of them Cr's, were then 0.77 eV off, or 0.43 without Cr on BN, which was 2.2 eV too low. Three more were stopped unfinished.", "properties": {"electron barrier": {"bar": "missed, with an error in a change of substrate of 0.63 eV, against a bar of 0.40 and 1.31 for predicting no change", "least_change_taken_as_resolved": "0.65 eV"}, "hole barrier": {"bar": "missed, with an error in a change of substrate of 0.80 eV, against a bar of 0.40 and 1.71 for predicting no change", "least_change_taken_as_resolved": "0.8 eV"}}, "failed": {"a barrier's change between two metals on one substrate": "an error of 0.44 eV, against a bar of 0.40 and 0.38 for predicting no change", "work of separation": "an error in a change of 1.04 J/m², against a bar of 0.45 and 0.54 for predicting no change"}}, "known_limit": "Against measurements of liquid metals on crystals with a gap, this method's works of separation did worse than predicting no change. They are those of ideal, clean faces, and can be many times the measured ones, above all on diamond, SiC and nitrides. Our DFT code often warns that a k-mesh, which is shifted off Γ, lacks the crystal's symmetry. For 107 bulk crystals with that warning, the HSE06 gaps were within 0.1 eV of VASP's. Its effect on the slabs is untested.", "warnings": ["Nothing tests how far the two crystals would react in time, or whether this interface could be grown. Other faces, endings or oxygen contents can give very different values."], "substrate": {"formula": "La2O2Te", "space_group": "I4/mmm", "lattice_lengths_A": [4.113, 4.113, 13.07], "face": "(101)", "cells_in_the_ending": 1, "outer_planes_before_relaxing": "La, O at 0.4 Å, Te at 1.3 Å, O at 2.3 Å", "on_the_relaxed_bare_face": "each element's outermost atom lies at a depth of 0.0 Å for La, 0.1 Å for O and 1.1 Å for Te", "hse06_gap_eV": 2.62, "r2scan_rvv10_gap_without_spin_orbit_coupling_eV": 2.46, "spin_orbit_coupling_included": true, "bare_ionisation_energy_eV": 2.99, "bare_electron_affinity_eV": 0.37}, "film": {"formula": "Ta3B2", "space_group": "P4/mbm", "lattice_lengths_A": [6.169, 6.169, 3.28], "face": "(100)", "cells_in_the_ending": 1, "outer_planes_before_relaxing": "Ta, B at 0.7 Å, Ta at 1.1 Å, Ta at 2.0 Å", "on_the_relaxed_bare_face": "each element's outermost atom lies at a depth of 0.0 Å for Ta and 0.8 Å for B", "note": "The lattice lengths are the unstrained crystal's, and the bare levels the strained film's.", "bare_work_function_eV": 3.57}, "fit": "4 cells of Ta₃B₂(100) on 3 of La₂O₂Te(101), with [012] along [1-3-1], in 84.5 Å² and 155 atoms; the film is strained by +4.4% and +0.0% in the plane and −0.9% along its normal", "values": {"electron_barrier_eV": 1.19, "hole_barrier_eV": 1.42, "work_of_separation_J_per_m2": 1.75, "shortest_distance_across_A": 1.96, "interface_dipole_eV": 2.0}, "standard_errors": {"work_of_separation_J_per_m2": 0.21, "electron_barrier_eV": 0.07, "hole_barrier_eV": 0.07, "interface_dipole_eV": 0.42, "shortest_distance_across_A": 0.03}, "definitions": {"electron_barrier_eV": "The substrate's conduction edge less the Fermi level.", "hole_barrier_eV": "The Fermi level less the substrate's valence edge.", "work_of_separation_J_per_m2": "The energy to part the interface into two relaxed slabs, with the film still strained.", "shortest_distance_across_A": "The shortest distance between an atom of the substrate and one of the film.", "interface_dipole_eV": "How far joining raises the film's levels against the substrate's, from where a common vacuum level puts them.", "standard_errors": "Rough allowances for tied endings, a field in a slab, charge in r²SCAN's bands or a semimetal's gap on the k-mesh. They aren't statistical, and leave out the method's own error."}, "search": ["the learned potential PET-MAD, with D3's dispersion, relaxed 30 placings of 3 pairs of endings, and has a work of separation of 1.71 J/m² for this one", "La₂O₂Te ends, before relaxing and in one cell of its face, in La, O at 0.4 Å, Te at 1.3 Å, O at 2.3 Å", "Ta₃B₂ ends, before relaxing and in one cell of its face, in Ta, B at 0.7 Å, Ta at 1.1 Å, Ta at 2.0 Å"], "other_endings": ["in the same DFT with Ta₃B₂ ending in Ta, B at 0.4 Å, Ta at 1.1 Å, B at 1.8 Å, which ranks 0.12 J/m² behind: electron barrier 1.06 eV, hole barrier 1.56 eV, dipole +2.85 eV and work of separation 1.33 J/m², with a bare work function of 4.27 eV for Ta₃B₂ and Ta–O nearest across (its joined cell's furthest atom, of La, moved 0.73 Å)", "in the same DFT with Ta₃B₂ ending in B, Ta at 0.4 Å, Ta at 1.3 Å, B at 1.7 Å, which ranks 0.57 J/m² behind: electron barrier 1.06 eV, hole barrier 1.56 eV, dipole +3.17 eV and work of separation 1.18 J/m², with a bare work function of 4.60 eV for Ta₃B₂ and Ta–O nearest across (its joined cell's furthest atom, of O, moved 1.09 Å)", "another pair of endings ties with the first, in this ranking or in the potential's alone, so its values could have come first"], "bonding": "shortest distance across 1.96 Å (Ta–O, the film's atom first); contacts within 1.17 times their covalent radii and 0.7 Å of both atoms' shortest: Ta–O 2.4 per nm² at 1.96–1.99 Å, Ta–Te 2.4 per nm² at 2.94–3.00 Å, B–La 4.7 per nm² at 3.06–3.31 Å, Ta–La 4.7 per nm² at 3.10–3.41 Å", "structure": {"cell_A": [[-6.17, -6.851, 0.0], [6.17, -6.851, 0.0], [0.0, 0.0, 44.8]], "symbols": "La O Te O La La O Te O La La O Te O La La O Te O La La O Te O La La O Te O La La O Te O La La O Te O La La O Te O La La O Te O La La O Te O La La O Te O La La O Te O La La O Te O La La O Te O La B Ta Ta B Ta B Ta Ta B Ta B Ta Ta B Ta B Ta Ta B Ta B Ta Ta B Ta B Ta Ta B Ta B Ta Ta B Ta B Ta Ta B Ta B Ta Ta B Ta B Ta Ta B Ta B Ta Ta B Ta B Ta Ta B Ta B Ta Ta B Ta B Ta Ta B Ta B Ta Ta B Ta B Ta Ta B Ta", "substrate_atoms": 75, "positions_from_the_learned_potential_A": [[-2.06, -6.45, 6.84], [-0.0, -5.45, 6.97], [4.11, -8.89, 7.9], [-2.06, -5.72, 8.94], [0.0, -4.55, 9.19], [-0.0, -0.61, 10.57], [-0.0, -6.27, 10.87], [-2.06, -3.15, 11.85], [-0.0, -0.03, 12.83], [0.0, -5.74, 13.19], [-0.0, -1.79, 14.43], [4.11, -7.5, 14.79], [-2.06, -4.38, 15.77], [-0.0, -1.26, 16.75], [4.11, -6.98, 17.11], [-0.0, -3.02, 18.35], [4.11, -8.73, 18.71], [-2.06, -5.62, 19.69], [-0.0, -2.44, 20.63], [4.11, -8.15, 20.98], [-0.01, -4.23, 22.18], [-2.06, -3.04, 22.56], [-2.03, -6.68, 23.86], [0.08, -3.36, 24.26], [-1.73, -2.26, 24.81], [2.06, -6.45, 6.84], [4.11, -5.45, 6.97], [-4.11, -8.89, 7.9], [2.06, -5.72, 8.94], [-2.06, -11.4, 9.19], [-2.06, -7.46, 10.57], [4.11, -6.27, 10.87], [2.06, -3.15, 11.85], [-2.06, -6.88, 12.83], [4.11, -5.74, 13.19], [-2.06, -8.64, 14.43], [-4.11, -7.5, 14.79], [2.06, -4.38, 15.77], [-2.06, -8.12, 16.75], [-4.11, -6.98, 17.11], [-2.06, -9.87, 18.35], [-4.11, -8.73, 18.71], [2.06, -5.62, 19.69], [-2.01, -9.31, 20.66], [-4.11, -8.11, 20.91], [-2.07, -11.05, 22.27], [2.1, -3.07, 22.41], [2.08, -6.79, 23.92], [-2.38, -10.38, 24.78], [-4.31, -8.91, 24.48], [-0.0, -13.3, 6.84], [-4.11, -5.45, 6.97], [0.0, -8.89, 7.9], [0.0, -12.57, 8.94], [2.06, -11.4, 9.19], [2.06, -7.46, 10.57], [-4.11, -6.27, 10.87], [-0.0, -10.0, 11.85], [2.06, -6.88, 12.83], [-4.11, -5.74, 13.19], [2.06, -8.64, 14.43], [0.0, -7.5, 14.79], [0.0, -11.23, 15.77], [2.06, -8.12, 16.75], [0.0, -6.98, 17.11], [2.06, -9.87, 18.35], [-0.0, -8.73, 18.71], [-0.0, -12.47, 19.69], [2.02, -9.32, 20.7], [0.0, -8.18, 21.01], [2.08, -11.0, 22.39], [-0.04, -9.89, 22.74], [-0.05, -13.45, 23.43], [2.24, -10.42, 24.78], [-0.13, -9.3, 25.03], [0.42, -3.93, 37.96], [-1.16, -2.22, 37.76], [1.83, -2.22, 37.0], [-2.55, -3.94, 36.52], [-0.18, -3.93, 35.81], [2.24, -3.93, 35.25], [3.98, -9.07, 34.77], [0.94, -2.22, 33.89], [-0.84, -3.93, 33.45], [2.91, -3.93, 32.81], [0.49, -3.93, 32.15], [-1.26, -2.22, 31.73], [1.83, -2.22, 30.82], [-2.6, -3.92, 30.43], [-0.16, -3.91, 29.73], [2.24, -3.93, 29.03], [3.94, -9.08, 28.63], [0.93, -2.23, 27.79], [-1.0, -3.88, 27.53], [3.24, -4.08, 26.58], [0.42, -0.51, 37.96], [5.01, -5.64, 37.76], [-4.34, -5.64, 37.0], [3.62, -7.36, 36.52], [-0.18, -0.51, 35.81], [-3.93, -7.36, 35.25], [3.98, -5.65, 34.77], [0.94, -12.5, 33.89], [5.33, -7.36, 33.45], [-3.26, -7.36, 32.81], [-5.68, -7.36, 32.15], [4.91, -5.65, 31.73], [-4.34, -5.66, 30.84], [3.58, -7.37, 30.42], [-0.16, -0.54, 29.73], [-3.93, -7.36, 29.03], [4.01, -5.68, 28.7], [0.87, -12.54, 27.81], [5.19, -7.43, 27.51], [-2.95, -7.06, 26.68], [0.42, -10.78, 37.96], [-1.16, -9.07, 37.76], [1.83, -9.07, 37.0], [-2.55, -10.79, 36.52], [-0.18, -10.78, 35.81], [2.24, -10.79, 35.25], [-2.19, -9.07, 34.77], [0.94, -9.07, 33.89], [-0.84, -10.78, 33.45], [-3.26, -3.93, 32.81], [0.49, -10.78, 32.15], [-1.27, -9.07, 31.73], [1.82, -9.07, 30.85], [-2.6, -10.78, 30.41], [-0.16, -10.8, 29.78], [2.21, -10.81, 29.09], [-2.17, -9.07, 28.63], [0.96, -9.05, 27.95], [-0.9, -10.77, 27.59], [-3.47, -4.05, 26.6], [0.42, -7.36, 37.96], [-1.16, -5.64, 37.76], [1.83, -5.64, 37.0], [-2.55, -7.36, 36.52], [-0.18, -7.36, 35.81], [2.24, -7.36, 35.25], [-2.19, -5.65, 34.77], [0.94, -5.64, 33.89], [-0.84, -7.36, 33.45], [2.91, -7.36, 32.81], [0.49, -7.36, 32.15], [-1.26, -5.64, 31.73], [1.83, -5.63, 30.84], [-2.6, -7.37, 30.41], [-0.16, -7.34, 29.79], [2.22, -7.33, 29.09], [-2.17, -5.63, 28.71], [0.88, -5.64, 27.84], [-0.87, -7.39, 27.58], [2.8, -7.14, 26.68]], "relaxed_positions_A": [[-2.06, -6.45, 6.84], [-0.0, -5.45, 6.97], [4.11, -8.89, 7.9], [-2.06, -5.72, 8.94], [0.0, -4.55, 9.19], [-0.0, -0.61, 10.57], [-0.0, -6.27, 10.87], [-2.06, -3.15, 11.85], [0.0, -0.03, 12.83], [0.0, -5.74, 13.19], [0.0, -1.79, 14.43], [4.11, -7.5, 14.79], [-2.06, -4.38, 15.77], [0.0, -1.26, 16.75], [4.11, -6.98, 17.11], [0.0, -3.02, 18.35], [4.11, -8.73, 18.71], [-2.06, -5.62, 19.69], [-0.0, -2.48, 20.64], [4.12, -8.19, 21.01], [-0.0, -4.25, 22.26], [-2.06, -3.07, 22.59], [-2.03, -6.71, 23.82], [0.08, -3.37, 24.32], [-1.75, -2.26, 24.86], [2.06, -6.45, 6.84], [4.11, -5.45, 6.97], [-4.11, -8.89, 7.9], [2.06, -5.72, 8.94], [-2.06, -11.4, 9.19], [-2.06, -7.46, 10.57], [4.11, -6.27, 10.87], [2.06, -3.15, 11.85], [-2.06, -6.88, 12.83], [4.11, -5.74, 13.19], [-2.06, -8.64, 14.43], [-4.11, -7.5, 14.79], [2.06, -4.38, 15.77], [-2.06, -8.12, 16.75], [-4.11, -6.98, 17.11], [-2.06, -9.87, 18.35], [-4.11, -8.73, 18.71], [2.06, -5.62, 19.69], [-2.02, -9.34, 20.67], [-4.12, -8.14, 20.95], [-2.07, -11.07, 22.34], [2.09, -3.09, 22.47], [2.1, -6.79, 23.88], [-2.3, -10.4, 24.78], [-4.3, -8.94, 24.55], [-0.0, -13.3, 6.84], [-4.11, -5.45, 6.97], [0.0, -8.89, 7.9], [0.0, -12.57, 8.94], [2.06, -11.4, 9.19], [2.06, -7.46, 10.57], [-4.11, -6.27, 10.87], [0.0, -10.0, 11.85], [2.06, -6.88, 12.83], [-4.11, -5.74, 13.19], [2.06, -8.64, 14.43], [0.0, -7.5, 14.79], [0.0, -11.23, 15.77], [2.06, -8.12, 16.75], [0.0, -6.98, 17.11], [2.06, -9.87, 18.35], [0.0, -8.73, 18.71], [0.0, -12.47, 19.69], [2.02, -9.35, 20.71], [0.0, -8.22, 21.04], [2.07, -11.03, 22.43], [-0.03, -9.9, 22.76], [-0.04, -13.51, 23.4], [2.2, -10.45, 24.8], [-0.09, -9.3, 25.05], [0.41, -3.92, 37.99], [-1.17, -2.2, 37.79], [1.82, -2.2, 37.03], [-2.56, -3.92, 36.55], [-0.19, -3.92, 35.84], [2.23, -3.92, 35.28], [3.96, -9.06, 34.8], [0.93, -2.2, 33.92], [-0.86, -3.92, 33.48], [2.9, -3.92, 32.84], [0.48, -3.92, 32.18], [-1.28, -2.21, 31.75], [1.83, -2.2, 30.86], [-2.6, -3.9, 30.46], [-0.16, -3.89, 29.75], [2.24, -3.91, 29.06], [3.91, -9.06, 28.69], [0.91, -2.22, 27.82], [-1.03, -3.85, 27.55], [3.3, -4.1, 26.61], [0.41, -0.49, 37.99], [5.0, -5.63, 37.79], [-4.35, -5.63, 37.03], [3.61, -7.35, 36.55], [-0.19, -0.49, 35.84], [-3.94, -7.34, 35.28], [3.96, -5.63, 34.8], [0.93, -12.48, 33.92], [5.31, -7.34, 33.48], [-3.27, -7.34, 32.84], [-5.69, -7.34, 32.18], [4.9, -5.64, 31.77], [-4.36, -5.64, 30.88], [3.58, -7.35, 30.46], [-0.16, -0.54, 29.76], [-3.93, -7.36, 29.04], [3.99, -5.67, 28.74], [0.87, -12.54, 27.83], [5.18, -7.44, 27.52], [-2.89, -7.02, 26.67], [0.41, -10.77, 37.99], [-1.17, -9.05, 37.79], [1.82, -9.06, 37.03], [-2.56, -10.77, 36.55], [-0.19, -10.77, 35.84], [2.23, -10.77, 35.28], [-2.21, -9.06, 34.8], [0.93, -9.06, 33.92], [-0.86, -10.77, 33.48], [-3.27, -3.92, 32.84], [0.48, -10.77, 32.18], [-1.29, -9.06, 31.76], [1.8, -9.07, 30.9], [-2.6, -10.76, 30.45], [-0.16, -10.78, 29.8], [2.21, -10.8, 29.11], [-2.19, -9.05, 28.67], [0.94, -9.04, 27.96], [-0.89, -10.77, 27.61], [-3.47, -4.07, 26.64], [0.41, -7.34, 37.99], [-1.17, -5.63, 37.79], [1.82, -5.63, 37.03], [-2.56, -7.35, 36.55], [-0.19, -7.34, 35.84], [2.23, -7.34, 35.28], [-2.21, -5.63, 34.8], [0.93, -5.63, 33.92], [-0.86, -7.34, 33.48], [2.9, -7.34, 32.84], [0.48, -7.34, 32.18], [-1.28, -5.62, 31.76], [1.82, -5.62, 30.88], [-2.59, -7.35, 30.45], [-0.15, -7.33, 29.81], [2.23, -7.31, 29.1], [-2.19, -5.61, 28.75], [0.89, -5.58, 27.85], [-0.88, -7.35, 27.6], [2.79, -7.12, 26.72]], "largest_force_eV_per_A": 0.031}, "run_times": ["structure search with the learned potential PET-MAD and D3 (155 atoms): 224 s on 16 vCPUs (Intel Xeon).", "r²SCAN+rVV10 potentials and edges of a bulk crystal in our DFT code (5 atoms): 6 s on 16 vCPUs (AMD EPYC).", "HSE06 band edges of a bulk crystal in our DFT code (5 atoms): 17 s on 16 vCPUs (Intel Xeon).", "r²SCAN+rVV10 relaxation of a slab in our DFT code, 7 runs (75 to 155 atoms): 70 to 943 s each on 16 vCPUs (AMD EPYC, Intel Xeon).", "r²SCAN+rVV10 single point of a slab in our DFT code, 7 runs (75 to 155 atoms): 41 to 707 s each on 16 vCPUs (AMD EPYC, Intel Xeon)."]}